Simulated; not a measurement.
{"series": "Core-level shifts of Mg in zinc-blende InP", "what_changes": "its site, its partner and the charge", "about": "These values are gathered from the members' own records, and the series may have further members that aren't given here. A pair of members is compared in the methods that have both. The methods disagree on it if two put it in opposite orders, each by more than any stated margin, and it's otherwise too close to tell if one is within that margin. Signs are counted likewise. A percentage is null where the mean size is within the margin. Agreement between methods doesn't show that they're right.", "quantities": [{"quantity": "its Mg 2p shift, against the line of Mg_In(-1) in the same crystal, in eV", "methods_and_checks": ["Each is a ΔSCF shift in VASP, with a whole core hole, on r²SCAN's structure in a cell of 216 sites, and is positive for a higher binding energy. A small v is a vacancy. This method missed its lab check: r²SCAN's shifts of hosts' atoms were a mean 56% off those measured for the same bonds at surfaces, at interfaces and in films, mostly too large at charged defects and too small at neutral ones, and its shifts of guests were 89% off. That of Si–H in silicon had the wrong sign, and no metal's line was checked. In our test on one pair of gas molecules, the frozen core of this PAW file for Mg made the Mg 2p shift 13% larger than all-electron ΔSCF's in PySCF. With one k-point, atoms that should be alike beside a deep defect in silicon can differ in their places and shifts, and the most shifted of them is the one given. This host's narrow gap probably gives it the same error."], "members": [{"member": "Be_In–Mg_In(0)", "note": "The Mg has 3 P at 2.45 to 2.48 Å.", "r²SCAN": 0.98, "HSE06": 1.02, "PBEsol": 0.92}, {"member": "Mg_In–H_i(0)", "note": "The Mg has 1 H at 2.06 Å and 3 P at 2.44 to 2.45 Å.", "r²SCAN": 0.83, "HSE06": 0.86, "PBEsol": 0.77}, {"member": "Mg_In–N_P(-1)", "note": "The Mg has 1 N at 2.10 Å and 3 P at 2.57 Å.", "r²SCAN": 0.33, "HSE06": 0.34, "PBEsol": 0.3}, {"member": "Mg_In–O_P(0)", "note": "The Mg has 1 O at 2.09 Å and 3 P at 2.57 Å.", "r²SCAN": 1.05, "HSE06": 1.1, "PBEsol": 0.98}, {"member": "Mg_In–P_In(+1)", "note": "The Mg has 4 P at 2.48 to 2.63 Å.", "r²SCAN": 0.69, "HSE06": 0.7, "PBEsol": 0.65}, {"member": "Mg_In–P_In(-1)", "note": "The Mg has 4 P at 2.49 to 2.59 Å.", "r²SCAN": 0.27, "HSE06": 0.28, "PBEsol": 0.25}, {"member": "Mg_In–S_P(0)", "note": "The Mg has 3 P at 2.50 Å and 1 S at 2.53 Å.", "r²SCAN": 0.69, "HSE06": 0.71, "PBEsol": 0.64}, {"member": "Mg_In–Se_P(0)", "note": "The Mg has 3 P at 2.49 Å and 1 Se at 2.63 Å.", "r²SCAN": 0.6, "HSE06": 0.61, "PBEsol": 0.55}, {"member": "Mg_In–Si_In(0)", "note": "The Mg has 4 P at 2.49 to 2.58 Å.", "r²SCAN": 0.39, "HSE06": 0.4, "PBEsol": 0.37}, {"member": "Mg_In–Sn_In(0)", "note": "The Mg has 4 P at 2.50 to 2.55 Å.", "r²SCAN": 0.31, "HSE06": 0.32, "PBEsol": 0.29}, {"member": "Mg_In–v_P(+2)", "note": "The Mg has 3 P at 2.44 Å.", "r²SCAN": 1.33, "HSE06": 1.37, "PBEsol": 1.28}, {"member": "Mg_In–v_P(0)", "note": "The Mg has 3 P at 2.45 to 2.46 Å.", "r²SCAN": 0.91, "HSE06": 0.96, "PBEsol": 0.86}], "agreement": {"margin": 0.1, "all methods": {"on_each_member's_sign": {"agree": 12, "disagree": 0}, "on_each_pair's_order": {"agree": 55, "disagree": 0, "too_close_to_tell": 11}}, "HSE06 against r²SCAN": {"on_each_member's_sign": {"agree": 12, "disagree": 0}, "on_each_pair's_order": {"agree": 55, "disagree": 0, "too_close_to_tell": 11}, "mean_difference": 0.0242, "mean_absolute_difference_as_percent_of_the_mean_size": 3.5, "mean_absolute_difference_in_changes_between_members_as_percent_of_their_mean_size": 4.7}, "PBEsol against r²SCAN": {"on_each_member's_sign": {"agree": 12, "disagree": 0}, "on_each_pair's_order": {"agree": 55, "disagree": 0, "too_close_to_tell": 11}, "mean_difference": -0.0433, "mean_absolute_difference_as_percent_of_the_mean_size": 6.2, "mean_absolute_difference_in_changes_between_members_as_percent_of_their_mean_size": 5.0}}}]}